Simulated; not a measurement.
{"formula": "Sr3Pd2Zn3", "space_group": "Cmcm", "property": "plasma frequency and Fermi velocity", "method": {"name": "r²SCAN", "program": "The DFT code and BoltzTraP2 26.3.1", "known_error": "In our tests on 28 metals, its plasma frequencies missed the measured ones by 13% in the median and were mostly too high, most of all in the magnets Fe and FeSn, at 1.7 and 2.6 times the measured."}, "notes": ["BoltzTraP2 interpolated the bands from 258 irreducible k-points. The sums over the Fermi surface are at 300 K, without spin–orbit coupling. The plasma frequency is Drude's, unscreened. All electrons are taken to have one mean free path λ, which isn't calculated. Correlations that make electrons heavier are left out."], "values": {"plasma_frequency_eV": 3.07, "rms_fermi_velocity_1e5_m_per_s": 4.24, "resistivity_times_mean_free_path_1e-16_ohm_m2": 24.7, "lowest_plasma_frequency_eV": 2.33, "highest_plasma_frequency_eV": 3.71, "resistivity_times_mean_free_path_along_best_axis_1e-16_ohm_m2": 18.0, "resistivity_times_mean_free_path_along_worst_axis_1e-16_ohm_m2": 34.8}, "structure": {"cell": {"a": 4.411, "b": 11.338, "c": 15.93}, "sites": [["Sr", "4c", 0, 0.1383, 0.25], ["Sr", "8f", 0, 0.4292, 0.1041], ["Pd", "8f", 0, 0.2789, 0.6072], ["Zn", "4c", 0, 0.835, 0.25], ["Zn", "8f", 0, 0.1587, 0.0358]], "relaxed_in": "r²SCAN", "starting_structure": "a guess, made by putting other elements into a known structure and scaling its cell"}, "ground_state": {"method": "r²SCAN", "program": "dft", "energy_above_hull_meV_per_atom": 3, "magnetic_order": "none"}, "notes_on_the_results": {"notes": ["The plasma frequency is 3.71 eV along a, 3.01 along c and 2.33 along b, with a root mean square of 3.07. On their own k-mesh, these sums have 0.50 states per eV and atom at the Fermi level.", "The resistivity times λ is 18.0 × 10⁻¹⁶ Ω m² along a, 26.7 along c and 34.8 along b, with a harmonic mean of 24.7."]}, "run_times": {"this_property": ["r²SCAN single point with band energies, 5 runs (16 atoms, 120 k-points): from 23 s (bands at 50 k-points) to 85 s (bands at 320 k-points) on 16 vCPUs, summing to 3.4 min.", "BoltzTraP2, band interpolation and Boltzmann transport, 3 runs (16 atoms, 9 bands): from 2 s (114 irreducible k-points) to 3 s (258 irreducible k-points) on 4 vCPUs (AMD EPYC), summing to 8 s.", "Together these used 55 vCPU-minutes."]}}